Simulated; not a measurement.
{"formula": "Ca3In2Si4", "space_group": "C2/m", "property": "plasma frequency and Fermi velocity", "method": {"name": "r²SCAN", "program": "The DFT code and BoltzTraP2 26.3.1", "known_error": "In our tests on 28 metals, its plasma frequencies missed the measured ones by 13% in the median and were mostly too high, most of all in the magnets Fe and FeSn, at 1.7 and 2.6 times the measured."}, "notes": ["BoltzTraP2 interpolated the bands from 760 irreducible k-points. The sums over the Fermi surface are at 300 K, without spin–orbit coupling. The plasma frequency is Drude's, unscreened. All electrons are taken to have one mean free path λ, which isn't calculated. Correlations that make electrons heavier are left out."], "structure": {"cell": {"a": 12.339, "b": 4.109, "c": 8.918, "beta": 111.67}, "sites": [["Ca", "2a", 0, 0, 0], ["Ca", "4i", 0.395, 0, 0.3104], ["In", "4i", 0.3021, 0, 0.6652], ["Si", "4i", 0.0875, 0, 0.394], ["Si", "4i", 0.2876, 0, 0.9596]], "relaxed_in": "r²SCAN", "starting_structure": "a guess, made by putting other elements into a structure that a learned potential had relaxed, and scaling its cell"}, "values": {"plasma_frequency_eV": 1.98, "rms_fermi_velocity_1e5_m_per_s": 4.47, "resistivity_times_mean_free_path_1e-16_ohm_m2": 61.5, "lowest_plasma_frequency_eV": 1.1, "highest_plasma_frequency_eV": 2.48, "resistivity_times_mean_free_path_along_best_axis_1e-16_ohm_m2": 43.1, "resistivity_times_mean_free_path_along_worst_axis_1e-16_ohm_m2": 147}, "ground_state": {"method": "r²SCAN", "program": "dft", "energy_above_hull_meV_per_atom": 143, "magnetic_order": "none"}, "notes_on_the_results": {"notes": ["The plasma frequency is 2.48 eV at 17° from [10−1], 2.10 along b and 1.10 at 2° from [101], with a root mean square of 1.98. On their own k-mesh, these sums have 0.18 states per eV and atom at the Fermi level.", "The resistivity times λ is 43.1 × 10⁻¹⁶ Ω m² at 16° from [10−1], 53.2 along b and 147 at 4° from [101], with a harmonic mean of 61.5."]}, "run_times": {"this_property": ["r²SCAN single point with band energies, 5 runs (9 atoms, 240 k-points): from 9 s (bands at 320 k-points) to 15 s (bands at 760 k-points) on 16 vCPUs (AMD EPYC), summing to 56 s.", "BoltzTraP2, band interpolation and Boltzmann transport, 3 runs (9 atoms, 5 bands): from 3 s (109 irreducible k-points) to 6 s (760 irreducible k-points) on 4 vCPUs (AMD EPYC), summing to 13 s.", "Together these used 16 vCPU-minutes."]}}